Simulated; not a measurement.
{"formula": "Cs2NaAu3F12", "space_group": "R-3", "property": "Bader charges", "method": {"name": "r²SCAN, with Bader's analysis of the density", "program": "our DFT code", "known_error": "In our tests on over 100 crystals, our DFT code's and VASP's mean charges of an element differed by 0.01 e in the median, and by about 0.3 e at most, in perchlorates, where our DFT code's match a calculation with all the electrons."}, "notes": ["A Bader charge is not an oxidation state: in a salt it's usually smaller, and in an alloy it also counts how the atoms share the space.", "Our own script averages the atoms' charges, and gives any maximum of the density on a bond between two like atoms of a non-metal or metalloid to those atoms.", "The values leave out spin–orbit coupling.", "The remaining notes are on the crystal's structure and ground state.", "In our tests on compounds of Rh, Ir, Pd, Pt or Au with oxygen or a halogen, the gap in r²SCAN was typically 30 to 50% narrower than HSE06's, which may itself be too wide.", "With spin–orbit coupling a gap in r²SCAN is usually too narrow, so it needn't be nearer the real one than the gap without."], "values": {"mean_charges_e": {"Cs": 0.95, "Na": 0.91, "Au": 1.54, "F": -0.62}, "mean_basin_volumes_Å3": {"Cs": 36.3, "Na": 8.1, "Au": 17.7, "F": 15.6}}, "structure": {"cell": {"a": 8.002, "c": 17.525}, "sites": [["Cs", "6c", 0, 0, 0.3705], ["Na", "3a", 0, 0, 0], ["Au", "9d", 0.5, 0, 0.5], ["F", "18f", -0.0041, 0.2234, 0.9201], ["F", "18f", 0.0527, 0.7887, 0.2343]], "relaxed_in": "r²SCAN", "starting_structure": "a guess, made by putting other elements into another crystal's structure, and relaxing or resizing it with learned potentials"}, "ground_state": {"method": "r²SCAN", "program": "our DFT code", "energy_above_hull_meV_per_atom": 0, "magnetic_order": "none"}, "run_times": {"this_property": ["Our DFT code, r²SCAN single point with Bader charges (18 atoms, 5×5×5 k-mesh): 36 s on 4 vCPUs (Intel Xeon)."]}}